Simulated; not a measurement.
{"formula": "CaNi4Ga", "space_group": "Cmmm", "property": "Bader charges", "method": {"name": "r²SCAN, with Bader's analysis of the density", "program": "our DFT code", "known_error": "In our tests on over 100 crystals, our DFT code's and VASP's mean charges of an element differed by 0.01 e in the median, and by about 0.3 e at most, in perchlorates, where our DFT code's match a calculation with all the electrons."}, "notes": ["A Bader charge is not an oxidation state: in a salt it's usually smaller, and in an alloy it also counts how the atoms share the space.", "Our own script averages the atoms' charges, and gives any maximum of the density on a bond between two like atoms of a non-metal or metalloid to those atoms.", "Electrons between the atoms, as in an electride, count as an atom's unless the density has a maximum there."], "values": {"mean_charges_e": {"Ca": 1.35, "Ni": -0.36, "Ga": 0.07}, "mean_basin_volumes_Å3": {"Ca": 12.4, "Ni": 14.0, "Ga": 14.9}}, "structure": {"cell": {"a": 4.947, "b": 8.537, "c": 3.943}, "sites": [["Ca", "2a", 0, 0, 0], ["Ni", "4f", 0.25, 0.25, 0.5], ["Ni", "4i", 0, 0.3275, 0], ["Ga", "2c", 0.5, 0, 0.5]], "relaxed_in": "r²SCAN", "starting_structure": "a guess, made by putting other elements into another crystal's structure, and relaxing or resizing it with learned potentials"}, "ground_state": {"method": "r²SCAN", "program": "our DFT code", "energy_above_hull_meV_per_atom": 0, "magnetic_order": "none"}, "run_times": {"this_property": ["Our DFT code, r²SCAN single point with Bader charges (6 atoms, 1,100 k-points): 28 s on 4 vCPUs (AMD EPYC)."]}}